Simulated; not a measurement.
{"series": "Thermal ALD on Mo(110) from MoOCl3", "what_changes": "the co-reactant", "about": "These values are gathered from the members' own records, and the series may have further members that aren't given here. A pair of members is compared in the methods that have both. The methods disagree on it if two put it in opposite orders, each by more than any stated margin, and it's otherwise too close to tell if one is within that margin. Signs are counted likewise. A percentage is null where the mean size is within the margin. Agreement between methods doesn't show that they're right.", "quantities": [{"quantity": "the lowest temperature at which the film grows, limited or not, in K", "methods_and_checks": ["Our own mean-field simulations of thermal ALD on one face of the film, every 25 °C from 50 to 650 °C, with rate constants from plane-wave DFT: rev-vdW-DF2's structures and vibrations, and each functional's single points. Doses are 10 Pa of the precursor for 2 s and 100 Pa of each co-reactant for 10 s. optB88-vdW is close kin to rev-vdW-DF2, and RPBE has no dispersion, which can give a molecule a false barrier to landing. The model has only the film's own surface and buries free carbon only where a quantity says so, so it can miss the decomposition that ends a real window. It assumes that by-products never return, so that an uphill cycle can run, that a dose of Si or B limits itself, and that just one layer of a compound film can react in a cycle, and mixes freely. It also assumes that H and a co-reactant's own species don't crowd the precursor's, though in DFT's layers they do. Many windows rest on that, so a note gives rev-vdW-DF2's value with shared crowding where it differs. Each cycle has its own list of steps, whose choice can change a carbon-bearing precursor's growth hundreds of times, and decide whether there is any. A full layer can jam, since a step's products need their whole size in it, which can give a false lack of growth. Growth can be very sensitive to those sizes: making one residue 7% smaller cut one cycle's a hundredfold, and giving fragments that differ only in H their own sizes, in place of one, moved some onsets by over 200 K, in several functionals alike. Growth counts as the film's where it's near its composition, the precursor doesn't go on depositing with its residues, and no one foreign solid stays favoured, with over one atom a nm² of its foreign elements on the face, through all the doses (in unlimited growth, the precursor's) of the last cycle, or of most of the last ones where they swing. One usually is after some dose, so a real film may be impure. Growth doesn't count as self-limited where a longer dose of the precursor, or of a co-reactant with Al or Zn, was found to raise the deposit steeply, to several layers. All four functionals put every checked deposition from a halide, a carbonyl or RuO4 too far uphill, by about half of its enthalpy's mean size, so a lack of growth, or etching, may be false even where they agree. This model missed our pass mark against published processes (70% of each outcome right, and temperatures within 50 K, better than guessing their median and 75% in order). So did an earlier version, whose cases guided its changes. It ran at its own doses, on flat faces, and is fitted to no case, but wasn't built blind to any. Growth counted, self-limited or not, at any temperature that the paper tried, unless one foreign solid stayed favoured. The figures are rev-vdW-DF2's. Its new cases are too few for a pass. Of 6 processes that grew the metal, it grew it in 3, but all of those are just old cases with one more dose. In 6 that grew an oxide or a nitride, it grew no metal, but nothing else either. For 7 precursors, its temperatures of decomposition were a mean 219 K from the published ones (42% of the absolute temperature; +162 K with its sign), or 120 K (23%; +40 K) if their carbon can become graphite, against 85 K for guessing their median. Many of the published ones are only upper bounds, and one is disputed. On the old cases, which are no test of the changes, it grew the metal in 19 of the 24 that did (RPBE in 4, and rev-vdW-DF2 in 2 if every adsorbate crowds every other), and wrongly in 3 of the 11 that didn't. It was off by 78 K (16%; +58 K) in 18 lowest reported temperatures of growth, against 47 K for guessing, and by 267 K (50%; +255 K) in 8 of decomposition, or 126 K (24%; +37 K) with graphite, against 86 K. Temperatures outside 50 to 650 °C count as those ends, and without graphite 9 of the 15 precursors didn't decompose below 650 °C. Most of the processes that grew the metal burn the ligands of Ru, Rh or Ir, and none confirms the model's growth from a chloride, or of a silicide or an aluminide. The model also missed our pass mark on published processes for Co, Cu, Ni, Pt, W and four nitrides, with no silicide or aluminide among them. They were listed beforehand, but the model was then changed after runs on closely related cycles, and a few weren't calculated. In rev-vdW-DF2 it grew the metal in 13 of 15 that did (7 if every adsorbate crowds every other, and 4 in RPBE), though two of those were only a Cu precursor's own decomposition. The count stayed at 13 until more of nitrogen's steps were added, which made it 14, but that came after these results had been seen, so the gain is no test. It grew the metal in just 2 of 12 more that had been set aside as poorer tests. It grew a conducting nitride in 2 of 10 that did, and only from 450 °C. Of 28 that gave an oxide, another nitride or nothing, it wrongly grew the conductor in 11 (4 with that crowding), and nothing in 14. With O₂ or O₃ as the only co-reactant, all 12 processes of Co, Cu, Ni and W really gave oxides, but it gave the metal in 7. It was off by a mean 122 K (23% of the absolute temperature; +89 K with its sign) in 11 lowest reported temperatures of growth, most of all on the nitrides, against 79 K for guessing their median. In 11 temperatures of decomposition, many only bounds and none on Cu or Ni, it was off by 264 K (51%; +264 K), or 135 K (26%; +84 K) with graphite, against 66 K. Those figures count as 650 °C the 2 that didn't grow below that, and the 7 that didn't decompose (1 with graphite)."], "members": [{"member": "(CH3)2NNH2", "note": "None up to 923 K in r²SCAN+rVV10 and RPBE. With shared crowding, 648 K. MoCl3 or MoCl4 or MoOCl2 leaves as fast as its vapour pressure in the model allows at 50 to 150 and 350 to 375 °C in optB88-vdW. That rate is an upper bound, and the pressure can be several powers of ten off, so any etching, onset or end of growth there is unsure. Growth counts as self-limited at 550 to 650 °C in rev-vdW-DF2, though it's unlimited at a lower temperature. Only thresholds tell the two apart, so it may still rise in step with the dose. Up to 400 °C the film is etched as MoCl4 in only some functionals (375 to 400 °C in RPBE), so that may be their error. Up to 400 °C the film is etched as MoO2Cl2 in only some functionals (325 to 350 °C in RPBE), so that may be their error. Near or below the simulated amounts of O*, DFT's layers rebuild the face or react, so their saturation is unsure, and a real face may go on reacting.", "rev-vdW-DF2": 673.0, "optB88-vdW": 773.0}, {"member": "(CH3)3CNH2", "note": "None up to 923 K in r²SCAN+rVV10, optB88-vdW and RPBE. MoCl3 or MoCl4 or MoOCl2 leaves as fast as its vapour pressure in the model allows at 50 to 150 and 350 to 375 °C in optB88-vdW. That rate is an upper bound, and the pressure can be several powers of ten off, so any etching, onset or end of growth there is unsure. Up to 400 °C the film is etched as MoO2Cl2 in only some functionals (325 °C in RPBE), so that may be their error. Up to 400 °C the film is etched as MoCl4 in only some functionals (350 to 400 °C in RPBE), so that may be their error. Near or below the simulated amounts of O*, DFT's layers rebuild the face or react, so their saturation is unsure, and a real face may go on reacting.", "rev-vdW-DF2": 648.0}, {"member": "Al(CH3)3", "note": "None up to 923 K in rev-vdW-DF2, optB88-vdW and RPBE. With shared crowding, 648 K. The cycles already deposit from 898 K in r²SCAN+rVV10 (solid C), and only the favouring of that solid keeps this from counting. How much of it would form wasn't calculated. MoCl3 or MoCl4 or MoOCl2 leaves as fast as its vapour pressure in the model allows at 50 to 150 and 350 to 375 °C in optB88-vdW. That rate is an upper bound, and the pressure can be several powers of ten off, so any etching, onset or end of growth there is unsure. At 150 °C in r²SCAN+rVV10 the cycles don't settle, but swing, and their mean is given. Such swings need the model's uniform layer, and may not be real.", "r²SCAN+rVV10": 923.0}, {"member": "AlH3(N(CH3)3)", "note": "None up to 923 K in rev-vdW-DF2, r²SCAN+rVV10 and optB88-vdW. With shared crowding, 498 K. The cycles already deposit from 323 K in rev-vdW-DF2 (solid Al2O3), 348 K in r²SCAN+rVV10 (solid Al2O3), 323 K in optB88-vdW (solid Al2O3) and 323 K in RPBE (solid Al2O3), and only the favouring of that solid keeps this from counting. How much of it would form wasn't calculated. AlCl3 or MoCl3 or MoCl4 or MoOCl2 leaves as fast as its vapour pressure in the model allows at 350 °C in r²SCAN+rVV10; 50 to 150 and 350 to 375 °C in optB88-vdW. That rate is an upper bound, and the pressure can be several powers of ten off, so any etching, onset or end of growth there is unsure. At 325 °C in r²SCAN+rVV10 the cycles don't settle, but swing, and their mean is given. Such swings need the model's uniform layer, and may not be real.", "RPBE": 348.0}, {"member": "B2H6", "note": "None up to 923 K in r²SCAN+rVV10. With shared crowding, 773 K. The cycles already deposit from 373 K in rev-vdW-DF2 (solid MoB2), 473 K in r²SCAN+rVV10 (solid MoB2), 373 K in optB88-vdW (solid MoB2) and 348 K in RPBE (solid MoB), and only the favouring of that solid keeps this from counting. How much of it would form wasn't calculated. At 375 °C rev-vdW-DF2 favours solid B after B2H6, by 2.80 eV an atom. The model keeps such atoms on top, for another dose to remove, so a real film may be less pure, or that solid. MoCl3 or MoCl4 or MoOCl2 leaves as fast as its vapour pressure in the model allows at 300 °C in rev-vdW-DF2; 50 to 150 and 350 to 375 °C in optB88-vdW. That rate is an upper bound, and the pressure can be several powers of ten off, so any etching, onset or end of growth there is unsure.", "rev-vdW-DF2": 623.0, "optB88-vdW": 598.0, "RPBE": 448.0}, {"member": "CH3CH(CH3)OH", "note": "None up to 923 K in r²SCAN+rVV10, optB88-vdW and RPBE. MoCl3 or MoCl4 or MoOCl2 leaves as fast as its vapour pressure in the model allows at 50 to 150 and 350 to 375 °C in optB88-vdW. That rate is an upper bound, and the pressure can be several powers of ten off, so any etching, onset or end of growth there is unsure. Up to 400 °C the film is etched as MoO2Cl2 in only some functionals (325 °C in RPBE), so that may be their error. Up to 400 °C the film is etched as MoCl4 in only some functionals (350 to 400 °C in RPBE), so that may be their error. Near or below the simulated amounts of O*, DFT's layers rebuild the face or react, so their saturation is unsure, and a real face may go on reacting.", "rev-vdW-DF2": 648.0}, {"member": "CH3CH2I and then H2", "note": "None up to 923 K in r²SCAN+rVV10 and RPBE. MoCl3 or MoCl4 or MoOCl2 leaves as fast as its vapour pressure in the model allows at 50 to 150 and 350 to 375 °C in optB88-vdW. That rate is an upper bound, and the pressure can be several powers of ten off, so any etching, onset or end of growth there is unsure. Growth counts as self-limited at 425 to 650 °C in rev-vdW-DF2; 400 to 625 °C in optB88-vdW, though it's unlimited at a lower temperature. Only thresholds tell the two apart, so it may still rise in step with the dose. Up to 400 °C the film is etched as MoCl4 in only some functionals (375 to 400 °C in RPBE), so that may be their error. Up to 400 °C the film is etched as MoO2Cl2 in only some functionals (325 to 350 °C in RPBE), so that may be their error. Near or below the simulated amounts of O*, DFT's layers rebuild the face or react, so their saturation is unsure, and a real face may go on reacting.", "rev-vdW-DF2": 548.0, "optB88-vdW": 623.0}, {"member": "CH3CH2OH", "note": "None up to 923 K in r²SCAN+rVV10 and RPBE. With shared crowding, 523 K. The cycles already deposit from 748 K in optB88-vdW (solid C), and only the favouring of that solid keeps this from counting. How much of it would form wasn't calculated. MoCl3 or MoCl4 or MoOCl2 leaves as fast as its vapour pressure in the model allows at 50 to 150 and 350 to 375 °C in optB88-vdW. That rate is an upper bound, and the pressure can be several powers of ten off, so any etching, onset or end of growth there is unsure. Growth counts as self-limited at 525 to 650 °C in rev-vdW-DF2, though it's unlimited at a lower temperature. Only thresholds tell the two apart, so it may still rise in step with the dose. Up to 400 °C the film is etched as MoCl4 in only some functionals (375 to 400 °C in RPBE), so that may be their error. Up to 400 °C the film is etched as MoO2Cl2 in only some functionals (325 to 350 °C in RPBE), so that may be their error. Near or below the simulated amounts of O*, DFT's layers rebuild the face or react, so their saturation is unsure, and a real face may go on reacting.", "rev-vdW-DF2": 648.0}, {"member": "CH3OH", "note": "None up to 923 K in r²SCAN+rVV10 and RPBE. With shared crowding, 823 K. MoCl3 or MoCl4 or MoOCl2 leaves as fast as its vapour pressure in the model allows at 50 to 150 and 350 to 375 °C in optB88-vdW. That rate is an upper bound, and the pressure can be several powers of ten off, so any etching, onset or end of growth there is unsure. Growth counts as self-limited at 550 to 650 °C in rev-vdW-DF2, though it's unlimited at a lower temperature. Only thresholds tell the two apart, so it may still rise in step with the dose. Up to 400 °C the film is etched as MoO2Cl2 in only some functionals (325 °C in RPBE), so that may be their error. Up to 400 °C the film is etched as MoCl4 in only some functionals (350 to 400 °C in RPBE), so that may be their error. Near or below the simulated amounts of O*, DFT's layers rebuild the face or react, so their saturation is unsure, and a real face may go on reacting.", "rev-vdW-DF2": 648.0, "optB88-vdW": 798.0}, {"member": "CO", "note": "None up to 923 K in RPBE. The cycles already deposit from 748 K in rev-vdW-DF2 (solid C), and only the favouring of that solid keeps this from counting. How much of it would form wasn't calculated. MoCl3 or MoCl4 or MoOCl2 leaves as fast as its vapour pressure in the model allows at 300 °C in rev-vdW-DF2; 50 to 150 and 350 to 375 °C in optB88-vdW. That rate is an upper bound, and the pressure can be several powers of ten off, so any etching, onset or end of growth there is unsure. Growth counts as self-limited at 525 to 650 °C in rev-vdW-DF2, though it's unlimited at a lower temperature. Only thresholds tell the two apart, so it may still rise in step with the dose. Up to 400 °C the film is etched as MoO2Cl2 in only some functionals (375 °C in RPBE), so that may be their error. Up to 400 °C the film is etched as MoCl4 in only some functionals (400 °C in RPBE), so that may be their error. Near or below the simulated amounts of O*, DFT's layers rebuild the face or react, so their saturation is unsure, and a real face may go on reacting.", "rev-vdW-DF2": 798.0, "optB88-vdW": 773.0}, {"member": "H2", "note": "None up to 923 K in r²SCAN+rVV10. MoCl3 or MoCl4 or MoOCl2 leaves as fast as its vapour pressure in the model allows at 50 to 150 and 350 to 375 °C in optB88-vdW. That rate is an upper bound, and the pressure can be several powers of ten off, so any etching, onset or end of growth there is unsure. Growth counts as self-limited at 425 to 650 °C in rev-vdW-DF2; 400 to 575 °C in optB88-vdW, though it's unlimited at a lower temperature. Only thresholds tell the two apart, so it may still rise in step with the dose. Up to 400 °C the film is etched as MoCl4 in only some functionals (350 to 400 °C in RPBE), so that may be their error. Near or below the simulated amounts of O*, DFT's layers rebuild the face or react, so their saturation is unsure, and a real face may go on reacting.", "rev-vdW-DF2": 548.0, "optB88-vdW": 623.0, "RPBE": 573.0}, {"member": "H2O", "note": "None up to 923 K in rev-vdW-DF2, r²SCAN+rVV10, optB88-vdW and RPBE. MoCl3 or MoCl4 or MoOCl2 leaves as fast as its vapour pressure in the model allows at 50 to 150 and 350 to 375 °C in optB88-vdW. That rate is an upper bound, and the pressure can be several powers of ten off, so any etching, onset or end of growth there is unsure. Up to 400 °C the film is etched as MoO2Cl2 in only some functionals (350 to 400 °C in RPBE), so that may be their error. Near or below the simulated amounts of O*, DFT's layers rebuild the face or react, so their saturation is unsure, and a real face may go on reacting."}, {"member": "HCHO", "note": "None up to 923 K in rev-vdW-DF2, r²SCAN+rVV10, optB88-vdW and RPBE. MoCl3 or MoCl4 or MoOCl2 leaves as fast as its vapour pressure in the model allows at 50 to 150 and 350 to 375 °C in optB88-vdW. That rate is an upper bound, and the pressure can be several powers of ten off, so any etching, onset or end of growth there is unsure. Near or below the simulated amounts of O*, DFT's layers rebuild the face or react, so their saturation is unsure, and a real face may go on reacting."}, {"member": "HCOOH", "note": "None up to 923 K in rev-vdW-DF2, optB88-vdW and RPBE. The cycles already deposit from 348 K in rev-vdW-DF2 (solid C), and only the favouring of that solid keeps this from counting. How much of it would form wasn't calculated. MoCl3 or MoCl4 or MoOCl2 leaves as fast as its vapour pressure in the model allows at 50 to 150 and 350 to 375 °C in optB88-vdW. That rate is an upper bound, and the pressure can be several powers of ten off, so any etching, onset or end of growth there is unsure. Near or below the simulated amounts of C* and O*, DFT's layers rebuild the face or react, so their saturation is unsure, and a real face may go on reacting.", "r²SCAN+rVV10": 348.0}, {"member": "HI and then H2", "note": "None up to 923 K in r²SCAN+rVV10. With shared crowding, 473 K. MoCl3 or MoCl4 or MoI4 or MoO2I2 or MoOCl2 or MoOI3 leaves as fast as its vapour pressure in the model allows at 50 °C in rev-vdW-DF2; 50 to 150 and 350 to 375 °C in optB88-vdW. That rate is an upper bound, and the pressure can be several powers of ten off, so any etching, onset or end of growth there is unsure. Up to 400 °C the film is etched as MoCl4 in only some functionals (375 to 400 °C in RPBE), so that may be their error. Near or below the simulated amounts of O*, DFT's layers rebuild the face or react, so their saturation is unsure, and a real face may go on reacting.", "rev-vdW-DF2": 423.0, "optB88-vdW": 398.0, "RPBE": 398.0}, {"member": "N2H4", "note": "None up to 923 K in r²SCAN+rVV10, optB88-vdW and RPBE. With shared crowding, 798 K. The cycles already deposit from 648 K in rev-vdW-DF2 (solid MoN), and only the favouring of that solid keeps this from counting. How much of it would form wasn't calculated. MoCl3 or MoCl4 or MoOCl2 leaves as fast as its vapour pressure in the model allows at 50 to 150 and 350 to 375 °C in optB88-vdW. That rate is an upper bound, and the pressure can be several powers of ten off, so any etching, onset or end of growth there is unsure. Growth counts as self-limited at 575 to 650 °C in rev-vdW-DF2, though it's unlimited at a lower temperature. Only thresholds tell the two apart, so it may still rise in step with the dose. Up to 400 °C the film is etched as MoO2Cl2 in only some functionals (325 °C in RPBE), so that may be their error. Up to 400 °C the film is etched as MoCl4 in only some functionals (350 to 400 °C in RPBE), so that may be their error. Near or below the simulated amounts of NH*, N* and O*, DFT's layers rebuild the face or react, so their saturation is unsure, and a real face may go on reacting.", "rev-vdW-DF2": 748.0}, {"member": "NH3", "note": "None up to 923 K in r²SCAN+rVV10, optB88-vdW and RPBE. The cycles already deposit from 648 K in rev-vdW-DF2 (solid MoN), and only the favouring of that solid keeps this from counting. How much of it would form wasn't calculated. MoCl3 or MoCl4 or MoOCl2 leaves as fast as its vapour pressure in the model allows at 50 to 150 and 350 to 375 °C in optB88-vdW. That rate is an upper bound, and the pressure can be several powers of ten off, so any etching, onset or end of growth there is unsure. Growth counts as self-limited at 575 to 625 °C in rev-vdW-DF2, though it's unlimited at a lower temperature. Only thresholds tell the two apart, so it may still rise in step with the dose. Up to 400 °C the film is etched as MoO2Cl2 in only some functionals (325 °C in RPBE), so that may be their error. Up to 400 °C the film is etched as MoCl4 in only some functionals (350 to 400 °C in RPBE), so that may be their error. Near or below the simulated amounts of O*, DFT's layers rebuild the face or react, so their saturation is unsure, and a real face may go on reacting.", "rev-vdW-DF2": 723.0}, {"member": "NH3 and then H2", "note": "None up to 923 K in r²SCAN+rVV10 and RPBE. The cycles already deposit from 548 K in rev-vdW-DF2 (solid MoN) and 623 K in optB88-vdW (solid MoN), and only the favouring of that solid keeps this from counting. How much of it would form wasn't calculated. MoCl3 or MoCl4 or MoOCl2 leaves as fast as its vapour pressure in the model allows at 50 to 150 and 350 to 375 °C in optB88-vdW. That rate is an upper bound, and the pressure can be several powers of ten off, so any etching, onset or end of growth there is unsure. Growth counts as self-limited at 425 to 650 °C in rev-vdW-DF2; 400 to 575 °C in optB88-vdW, though it's unlimited at a lower temperature. Only thresholds tell the two apart, so it may still rise in step with the dose. Up to 400 °C the film is etched as MoO2Cl2 in only some functionals (325 to 350 °C in RPBE), so that may be their error. Up to 400 °C the film is etched as MoCl4 in only some functionals (375 to 400 °C in RPBE), so that may be their error. Near or below the simulated amounts of O*, DFT's layers rebuild the face or react, so their saturation is unsure, and a real face may go on reacting.", "rev-vdW-DF2": 723.0, "optB88-vdW": 723.0}, {"member": "O2", "note": "None up to 923 K in rev-vdW-DF2, r²SCAN+rVV10, optB88-vdW and RPBE. MoCl3 or MoCl4 or MoOCl2 leaves as fast as its vapour pressure in the model allows at 50 to 150 and 350 to 375 °C in optB88-vdW. That rate is an upper bound, and the pressure can be several powers of ten off, so any etching, onset or end of growth there is unsure. Near or below the simulated amounts of O*, DFT's layers rebuild the face or react, so their saturation is unsure, and a real face may go on reacting."}, {"member": "O2 and then CH3OH", "note": "None up to 923 K in rev-vdW-DF2, r²SCAN+rVV10, optB88-vdW and RPBE. MoCl3 or MoCl4 or MoOCl2 leaves as fast as its vapour pressure in the model allows at 50 to 150 and 350 to 375 °C in optB88-vdW. That rate is an upper bound, and the pressure can be several powers of ten off, so any etching, onset or end of growth there is unsure. Near or below the simulated amounts of O*, DFT's layers rebuild the face or react, so their saturation is unsure, and a real face may go on reacting."}, {"member": "O2 and then H2", "note": "None up to 923 K in rev-vdW-DF2, r²SCAN+rVV10, optB88-vdW and RPBE. MoCl3 or MoCl4 or MoOCl2 leaves as fast as its vapour pressure in the model allows at 50 to 150 and 350 to 375 °C in optB88-vdW. That rate is an upper bound, and the pressure can be several powers of ten off, so any etching, onset or end of growth there is unsure. Near or below the simulated amounts of O*, DFT's layers rebuild the face or react, so their saturation is unsure, and a real face may go on reacting."}, {"member": "O2 and then NH3", "note": "None up to 923 K in rev-vdW-DF2, r²SCAN+rVV10, optB88-vdW and RPBE. MoCl3 or MoCl4 or MoOCl2 leaves as fast as its vapour pressure in the model allows at 50 to 150 and 350 to 375 °C in optB88-vdW. That rate is an upper bound, and the pressure can be several powers of ten off, so any etching, onset or end of growth there is unsure. Near or below the simulated amounts of O*, DFT's layers rebuild the face or react, so their saturation is unsure, and a real face may go on reacting."}, {"member": "Si2H6", "note": "None up to 923 K in r²SCAN+rVV10. With shared crowding, 573 K. The cycles already deposit from 423 K in rev-vdW-DF2 (solid MoSi2), 398 K in optB88-vdW (solid MoSi2) and 448 K in RPBE (solid SiO2), and only the favouring of that solid keeps this from counting. How much of it would form wasn't calculated. MoCl3 or MoCl4 or MoOCl2 or SiO leaves as fast as its vapour pressure in the model allows at 300 and 550 to 650 °C in rev-vdW-DF2; 50 to 150, 350 to 375 and 550 to 650 °C in optB88-vdW; 425 to 475 °C in RPBE. That rate is an upper bound, and the pressure can be several powers of ten off, so any etching, onset or end of growth there is unsure.", "rev-vdW-DF2": 898.0, "optB88-vdW": 898.0, "RPBE": 698.0}, {"member": "SiH(CH3)3", "note": "None up to 923 K in rev-vdW-DF2, r²SCAN+rVV10, optB88-vdW and RPBE. With shared crowding, 648 K. The cycles already deposit from 748 K in r²SCAN+rVV10 (solid SiO2), and only the favouring of that solid keeps this from counting. How much of it would form wasn't calculated. MoCl3 or MoCl4 or MoOCl2 leaves as fast as its vapour pressure in the model allows at 50 to 150 and 350 to 375 °C in optB88-vdW. That rate is an upper bound, and the pressure can be several powers of ten off, so any etching, onset or end of growth there is unsure. At 350 °C in rev-vdW-DF2; 375 °C in optB88-vdW the cycles don't settle, but swing, and their mean is given. Such swings need the model's uniform layer, and may not be real. Near or below the simulated amounts of C*, DFT's layers rebuild the face or react, so their saturation is unsure, and a real face may go on reacting."}, {"member": "SiH4", "note": "None up to 923 K in r²SCAN+rVV10. The cycles already deposit from 398 K in rev-vdW-DF2 (solid MoSi2), 323 K in optB88-vdW (solid Si) and 323 K in RPBE (solid MoSi2), and only the favouring of that solid keeps this from counting. How much of it would form wasn't calculated. MoCl3 or MoCl4 or MoOCl2 leaves as fast as its vapour pressure in the model allows at 300 °C in rev-vdW-DF2; 50 to 150 and 350 to 375 °C in optB88-vdW. That rate is an upper bound, and the pressure can be several powers of ten off, so any etching, onset or end of growth there is unsure. At 75 °C in r²SCAN+rVV10; 50 °C in optB88-vdW; 125 to 150 °C in RPBE the cycles don't settle, but swing, and their mean is given. Such swings need the model's uniform layer, and may not be real. Near or below the simulated amounts of O*, DFT's layers rebuild the face or react, so their saturation is unsure, and a real face may go on reacting.", "rev-vdW-DF2": 898.0, "optB88-vdW": 898.0, "RPBE": 698.0}, {"member": "Zn(C2H5)2", "note": "None up to 923 K in rev-vdW-DF2, r²SCAN+rVV10 and RPBE. With shared crowding, 648 K. How much of it would form wasn't calculated. MoCl3 or MoCl4 or MoOCl2 or Zn leaves as fast as its vapour pressure in the model allows at 200 and 250 °C in r²SCAN+rVV10; 50 to 150 and 350 to 375 °C in optB88-vdW. That rate is an upper bound, and the pressure can be several powers of ten off, so any etching, onset or end of growth there is unsure. "}, {"member": "chd", "note": "None up to 923 K in r²SCAN+rVV10 and RPBE. MoCl3 or MoCl4 or MoOCl2 leaves as fast as its vapour pressure in the model allows at 50 to 150 and 350 to 375 °C in optB88-vdW. That rate is an upper bound, and the pressure can be several powers of ten off, so any etching, onset or end of growth there is unsure. Growth counts as self-limited at 550 to 650 °C in rev-vdW-DF2, though it's unlimited at a lower temperature. Only thresholds tell the two apart, so it may still rise in step with the dose. Up to 400 °C the film is etched as MoCl4 in only some functionals (350 to 400 °C in RPBE), so that may be their error. Up to 400 °C the film is etched as MoO2Cl2 in only some functionals (325 °C in RPBE), so that may be their error. Near or below the simulated amounts of O*, DFT's layers rebuild the face or react, so their saturation is unsure, and a real face may go on reacting.", "rev-vdW-DF2": 648.0, "optB88-vdW": 823.0}]}, {"quantity": "the width of the film's window of self-limited growth up to 400 °C, in K (25 for each temperature in it)", "methods_and_checks": ["Our own mean-field simulations of thermal ALD on one face of the film, every 25 °C from 50 to 650 °C, with rate constants from plane-wave DFT: rev-vdW-DF2's structures and vibrations, and each functional's single points. Doses are 10 Pa of the precursor for 2 s and 100 Pa of each co-reactant for 10 s. optB88-vdW is close kin to rev-vdW-DF2, and RPBE has no dispersion, which can give a molecule a false barrier to landing. The model has only the film's own surface and buries free carbon only where a quantity says so, so it can miss the decomposition that ends a real window. It assumes that by-products never return, so that an uphill cycle can run, that a dose of Si or B limits itself, and that just one layer of a compound film can react in a cycle, and mixes freely. It also assumes that H and a co-reactant's own species don't crowd the precursor's, though in DFT's layers they do. Many windows rest on that, so a note gives rev-vdW-DF2's value with shared crowding where it differs. Each cycle has its own list of steps, whose choice can change a carbon-bearing precursor's growth hundreds of times, and decide whether there is any. A full layer can jam, since a step's products need their whole size in it, which can give a false lack of growth. Growth can be very sensitive to those sizes: making one residue 7% smaller cut one cycle's a hundredfold, and giving fragments that differ only in H their own sizes, in place of one, moved some onsets by over 200 K, in several functionals alike. Growth counts as the film's where it's near its composition, the precursor doesn't go on depositing with its residues, and no one foreign solid stays favoured, with over one atom a nm² of its foreign elements on the face, through all the doses (in unlimited growth, the precursor's) of the last cycle, or of most of the last ones where they swing. One usually is after some dose, so a real film may be impure. Growth doesn't count as self-limited where a longer dose of the precursor, or of a co-reactant with Al or Zn, was found to raise the deposit steeply, to several layers. All four functionals put every checked deposition from a halide, a carbonyl or RuO4 too far uphill, by about half of its enthalpy's mean size, so a lack of growth, or etching, may be false even where they agree. This model missed our pass mark against published processes (70% of each outcome right, and temperatures within 50 K, better than guessing their median and 75% in order). So did an earlier version, whose cases guided its changes. It ran at its own doses, on flat faces, and is fitted to no case, but wasn't built blind to any. Growth counted, self-limited or not, at any temperature that the paper tried, unless one foreign solid stayed favoured. The figures are rev-vdW-DF2's. Its new cases are too few for a pass. Of 6 processes that grew the metal, it grew it in 3, but all of those are just old cases with one more dose. In 6 that grew an oxide or a nitride, it grew no metal, but nothing else either. For 7 precursors, its temperatures of decomposition were a mean 219 K from the published ones (42% of the absolute temperature; +162 K with its sign), or 120 K (23%; +40 K) if their carbon can become graphite, against 85 K for guessing their median. Many of the published ones are only upper bounds, and one is disputed. On the old cases, which are no test of the changes, it grew the metal in 19 of the 24 that did (RPBE in 4, and rev-vdW-DF2 in 2 if every adsorbate crowds every other), and wrongly in 3 of the 11 that didn't. It was off by 78 K (16%; +58 K) in 18 lowest reported temperatures of growth, against 47 K for guessing, and by 267 K (50%; +255 K) in 8 of decomposition, or 126 K (24%; +37 K) with graphite, against 86 K. Temperatures outside 50 to 650 °C count as those ends, and without graphite 9 of the 15 precursors didn't decompose below 650 °C. Most of the processes that grew the metal burn the ligands of Ru, Rh or Ir, and none confirms the model's growth from a chloride, or of a silicide or an aluminide. The model also missed our pass mark on published processes for Co, Cu, Ni, Pt, W and four nitrides, with no silicide or aluminide among them. They were listed beforehand, but the model was then changed after runs on closely related cycles, and a few weren't calculated. In rev-vdW-DF2 it grew the metal in 13 of 15 that did (7 if every adsorbate crowds every other, and 4 in RPBE), though two of those were only a Cu precursor's own decomposition. The count stayed at 13 until more of nitrogen's steps were added, which made it 14, but that came after these results had been seen, so the gain is no test. It grew the metal in just 2 of 12 more that had been set aside as poorer tests. It grew a conducting nitride in 2 of 10 that did, and only from 450 °C. Of 28 that gave an oxide, another nitride or nothing, it wrongly grew the conductor in 11 (4 with that crowding), and nothing in 14. With O₂ or O₃ as the only co-reactant, all 12 processes of Co, Cu, Ni and W really gave oxides, but it gave the metal in 7. It was off by a mean 122 K (23% of the absolute temperature; +89 K with its sign) in 11 lowest reported temperatures of growth, most of all on the nitrides, against 79 K for guessing their median. In 11 temperatures of decomposition, many only bounds and none on Cu or Ni, it was off by 264 K (51%; +264 K), or 135 K (26%; +84 K) with graphite, against 66 K. Those figures count as 650 °C the 2 that didn't grow below that, and the 7 that didn't decompose (1 with graphite)."], "members": [{"member": "(CH3)2NNH2", "note": "MoCl3 or MoCl4 or MoOCl2 leaves as fast as its vapour pressure in the model allows at 50 to 150 and 350 to 375 °C in optB88-vdW. That rate is an upper bound, and the pressure can be several powers of ten off, so any etching, onset or end of growth there is unsure. Growth counts as self-limited at 550 to 650 °C in rev-vdW-DF2, though it's unlimited at a lower temperature. Only thresholds tell the two apart, so it may still rise in step with the dose. Up to 400 °C the film is etched as MoCl4 in only some functionals (375 to 400 °C in RPBE), so that may be their error. Up to 400 °C the film is etched as MoO2Cl2 in only some functionals (325 to 350 °C in RPBE), so that may be their error. Near or below the simulated amounts of O*, DFT's layers rebuild the face or react, so their saturation is unsure, and a real face may go on reacting.", "rev-vdW-DF2": 0.0, "r²SCAN+rVV10": 0.0, "optB88-vdW": 0.0, "RPBE": 0.0}, {"member": "(CH3)3CNH2", "note": "MoCl3 or MoCl4 or MoOCl2 leaves as fast as its vapour pressure in the model allows at 50 to 150 and 350 to 375 °C in optB88-vdW. That rate is an upper bound, and the pressure can be several powers of ten off, so any etching, onset or end of growth there is unsure. Up to 400 °C the film is etched as MoO2Cl2 in only some functionals (325 °C in RPBE), so that may be their error. Up to 400 °C the film is etched as MoCl4 in only some functionals (350 to 400 °C in RPBE), so that may be their error. Near or below the simulated amounts of O*, DFT's layers rebuild the face or react, so their saturation is unsure, and a real face may go on reacting.", "rev-vdW-DF2": 0.0, "r²SCAN+rVV10": 0.0, "optB88-vdW": 0.0, "RPBE": 0.0}, {"member": "Al(CH3)3", "note": "MoCl3 or MoCl4 or MoOCl2 leaves as fast as its vapour pressure in the model allows at 50 to 150 and 350 to 375 °C in optB88-vdW. That rate is an upper bound, and the pressure can be several powers of ten off, so any etching, onset or end of growth there is unsure. At 150 °C in r²SCAN+rVV10 the cycles don't settle, but swing, and their mean is given. Such swings need the model's uniform layer, and may not be real.", "rev-vdW-DF2": 0.0, "r²SCAN+rVV10": 0.0, "optB88-vdW": 0.0, "RPBE": 0.0}, {"member": "AlH3(N(CH3)3)", "note": "With shared crowding, 200 K. AlCl3 or MoCl3 or MoCl4 or MoOCl2 leaves as fast as its vapour pressure in the model allows at 350 °C in r²SCAN+rVV10; 50 to 150 and 350 to 375 °C in optB88-vdW. That rate is an upper bound, and the pressure can be several powers of ten off, so any etching, onset or end of growth there is unsure. At 325 °C in r²SCAN+rVV10 the cycles don't settle, but swing, and their mean is given. Such swings need the model's uniform layer, and may not be real.", "rev-vdW-DF2": 0.0, "r²SCAN+rVV10": 0.0, "optB88-vdW": 0.0, "RPBE": 0.0}, {"member": "B2H6", "note": "With shared crowding, 0 K. At 375 °C rev-vdW-DF2 favours solid B after B2H6, by 2.80 eV an atom. The model keeps such atoms on top, for another dose to remove, so a real film may be less pure, or that solid. MoCl3 or MoCl4 or MoOCl2 leaves as fast as its vapour pressure in the model allows at 300 °C in rev-vdW-DF2; 50 to 150 and 350 to 375 °C in optB88-vdW. That rate is an upper bound, and the pressure can be several powers of ten off, so any etching, onset or end of growth there is unsure.", "rev-vdW-DF2": 75.0, "r²SCAN+rVV10": 0.0, "optB88-vdW": 100.0, "RPBE": 250.0}, {"member": "CH3CH(CH3)OH", "note": "MoCl3 or MoCl4 or MoOCl2 leaves as fast as its vapour pressure in the model allows at 50 to 150 and 350 to 375 °C in optB88-vdW. That rate is an upper bound, and the pressure can be several powers of ten off, so any etching, onset or end of growth there is unsure. Up to 400 °C the film is etched as MoO2Cl2 in only some functionals (325 °C in RPBE), so that may be their error. Up to 400 °C the film is etched as MoCl4 in only some functionals (350 to 400 °C in RPBE), so that may be their error. Near or below the simulated amounts of O*, DFT's layers rebuild the face or react, so their saturation is unsure, and a real face may go on reacting.", "rev-vdW-DF2": 0.0, "r²SCAN+rVV10": 0.0, "optB88-vdW": 0.0, "RPBE": 0.0}, {"member": "CH3CH2I and then H2", "note": "MoCl3 or MoCl4 or MoOCl2 leaves as fast as its vapour pressure in the model allows at 50 to 150 and 350 to 375 °C in optB88-vdW. That rate is an upper bound, and the pressure can be several powers of ten off, so any etching, onset or end of growth there is unsure. Growth counts as self-limited at 425 to 650 °C in rev-vdW-DF2; 400 to 625 °C in optB88-vdW, though it's unlimited at a lower temperature. Only thresholds tell the two apart, so it may still rise in step with the dose. Up to 400 °C the film is etched as MoCl4 in only some functionals (375 to 400 °C in RPBE), so that may be their error. Up to 400 °C the film is etched as MoO2Cl2 in only some functionals (325 to 350 °C in RPBE), so that may be their error. Near or below the simulated amounts of O*, DFT's layers rebuild the face or react, so their saturation is unsure, and a real face may go on reacting.", "rev-vdW-DF2": 0.0, "r²SCAN+rVV10": 0.0, "optB88-vdW": 25.0, "RPBE": 0.0}, {"member": "CH3CH2OH", "note": "MoCl3 or MoCl4 or MoOCl2 leaves as fast as its vapour pressure in the model allows at 50 to 150 and 350 to 375 °C in optB88-vdW. That rate is an upper bound, and the pressure can be several powers of ten off, so any etching, onset or end of growth there is unsure. Growth counts as self-limited at 525 to 650 °C in rev-vdW-DF2, though it's unlimited at a lower temperature. Only thresholds tell the two apart, so it may still rise in step with the dose. Up to 400 °C the film is etched as MoCl4 in only some functionals (375 to 400 °C in RPBE), so that may be their error. Up to 400 °C the film is etched as MoO2Cl2 in only some functionals (325 to 350 °C in RPBE), so that may be their error. Near or below the simulated amounts of O*, DFT's layers rebuild the face or react, so their saturation is unsure, and a real face may go on reacting.", "rev-vdW-DF2": 0.0, "r²SCAN+rVV10": 0.0, "optB88-vdW": 0.0, "RPBE": 0.0}, {"member": "CH3OH", "note": "MoCl3 or MoCl4 or MoOCl2 leaves as fast as its vapour pressure in the model allows at 50 to 150 and 350 to 375 °C in optB88-vdW. That rate is an upper bound, and the pressure can be several powers of ten off, so any etching, onset or end of growth there is unsure. Growth counts as self-limited at 550 to 650 °C in rev-vdW-DF2, though it's unlimited at a lower temperature. Only thresholds tell the two apart, so it may still rise in step with the dose. Up to 400 °C the film is etched as MoO2Cl2 in only some functionals (325 °C in RPBE), so that may be their error. Up to 400 °C the film is etched as MoCl4 in only some functionals (350 to 400 °C in RPBE), so that may be their error. Near or below the simulated amounts of O*, DFT's layers rebuild the face or react, so their saturation is unsure, and a real face may go on reacting.", "rev-vdW-DF2": 0.0, "r²SCAN+rVV10": 0.0, "optB88-vdW": 0.0, "RPBE": 0.0}, {"member": "CO", "note": "MoCl3 or MoCl4 or MoOCl2 leaves as fast as its vapour pressure in the model allows at 300 °C in rev-vdW-DF2; 50 to 150 and 350 to 375 °C in optB88-vdW. That rate is an upper bound, and the pressure can be several powers of ten off, so any etching, onset or end of growth there is unsure. Growth counts as self-limited at 525 to 650 °C in rev-vdW-DF2, though it's unlimited at a lower temperature. Only thresholds tell the two apart, so it may still rise in step with the dose. Up to 400 °C the film is etched as MoO2Cl2 in only some functionals (375 °C in RPBE), so that may be their error. Up to 400 °C the film is etched as MoCl4 in only some functionals (400 °C in RPBE), so that may be their error. Near or below the simulated amounts of O*, DFT's layers rebuild the face or react, so their saturation is unsure, and a real face may go on reacting.", "rev-vdW-DF2": 0.0, "r²SCAN+rVV10": 0.0, "optB88-vdW": 0.0, "RPBE": 0.0}, {"member": "H2", "note": "MoCl3 or MoCl4 or MoOCl2 leaves as fast as its vapour pressure in the model allows at 50 to 150 and 350 to 375 °C in optB88-vdW. That rate is an upper bound, and the pressure can be several powers of ten off, so any etching, onset or end of growth there is unsure. Growth counts as self-limited at 425 to 650 °C in rev-vdW-DF2; 400 to 575 °C in optB88-vdW, though it's unlimited at a lower temperature. Only thresholds tell the two apart, so it may still rise in step with the dose. Up to 400 °C the film is etched as MoCl4 in only some functionals (350 to 400 °C in RPBE), so that may be their error. Near or below the simulated amounts of O*, DFT's layers rebuild the face or react, so their saturation is unsure, and a real face may go on reacting.", "rev-vdW-DF2": 0.0, "r²SCAN+rVV10": 0.0, "optB88-vdW": 25.0, "RPBE": 25.0}, {"member": "H2O", "note": "MoCl3 or MoCl4 or MoOCl2 leaves as fast as its vapour pressure in the model allows at 50 to 150 and 350 to 375 °C in optB88-vdW. That rate is an upper bound, and the pressure can be several powers of ten off, so any etching, onset or end of growth there is unsure. Up to 400 °C the film is etched as MoO2Cl2 in only some functionals (350 to 400 °C in RPBE), so that may be their error. Near or below the simulated amounts of O*, DFT's layers rebuild the face or react, so their saturation is unsure, and a real face may go on reacting.", "rev-vdW-DF2": 0.0, "r²SCAN+rVV10": 0.0, "optB88-vdW": 0.0, "RPBE": 0.0}, {"member": "HCHO", "note": "MoCl3 or MoCl4 or MoOCl2 leaves as fast as its vapour pressure in the model allows at 50 to 150 and 350 to 375 °C in optB88-vdW. That rate is an upper bound, and the pressure can be several powers of ten off, so any etching, onset or end of growth there is unsure. Near or below the simulated amounts of O*, DFT's layers rebuild the face or react, so their saturation is unsure, and a real face may go on reacting.", "rev-vdW-DF2": 0.0, "r²SCAN+rVV10": 0.0, "optB88-vdW": 0.0, "RPBE": 0.0}, {"member": "HCOOH", "note": "MoCl3 or MoCl4 or MoOCl2 leaves as fast as its vapour pressure in the model allows at 50 to 150 and 350 to 375 °C in optB88-vdW. That rate is an upper bound, and the pressure can be several powers of ten off, so any etching, onset or end of growth there is unsure. Near or below the simulated amounts of C* and O*, DFT's layers rebuild the face or react, so their saturation is unsure, and a real face may go on reacting.", "rev-vdW-DF2": 0.0, "r²SCAN+rVV10": 25.0, "optB88-vdW": 0.0, "RPBE": 0.0}, {"member": "HI and then H2", "note": "With shared crowding, 50 K. MoCl3 or MoCl4 or MoI4 or MoO2I2 or MoOCl2 or MoOI3 leaves as fast as its vapour pressure in the model allows at 50 °C in rev-vdW-DF2; 50 to 150 and 350 to 375 °C in optB88-vdW. That rate is an upper bound, and the pressure can be several powers of ten off, so any etching, onset or end of growth there is unsure. Up to 400 °C the film is etched as MoCl4 in only some functionals (375 to 400 °C in RPBE), so that may be their error. Near or below the simulated amounts of O*, DFT's layers rebuild the face or react, so their saturation is unsure, and a real face may go on reacting.", "rev-vdW-DF2": 250.0, "r²SCAN+rVV10": 0.0, "optB88-vdW": 275.0, "RPBE": 225.0}, {"member": "N2H4", "note": "MoCl3 or MoCl4 or MoOCl2 leaves as fast as its vapour pressure in the model allows at 50 to 150 and 350 to 375 °C in optB88-vdW. That rate is an upper bound, and the pressure can be several powers of ten off, so any etching, onset or end of growth there is unsure. Growth counts as self-limited at 575 to 650 °C in rev-vdW-DF2, though it's unlimited at a lower temperature. Only thresholds tell the two apart, so it may still rise in step with the dose. Up to 400 °C the film is etched as MoO2Cl2 in only some functionals (325 °C in RPBE), so that may be their error. Up to 400 °C the film is etched as MoCl4 in only some functionals (350 to 400 °C in RPBE), so that may be their error. Near or below the simulated amounts of NH*, N* and O*, DFT's layers rebuild the face or react, so their saturation is unsure, and a real face may go on reacting.", "rev-vdW-DF2": 0.0, "r²SCAN+rVV10": 0.0, "optB88-vdW": 0.0, "RPBE": 0.0}, {"member": "NH3", "note": "MoCl3 or MoCl4 or MoOCl2 leaves as fast as its vapour pressure in the model allows at 50 to 150 and 350 to 375 °C in optB88-vdW. That rate is an upper bound, and the pressure can be several powers of ten off, so any etching, onset or end of growth there is unsure. Growth counts as self-limited at 575 to 625 °C in rev-vdW-DF2, though it's unlimited at a lower temperature. Only thresholds tell the two apart, so it may still rise in step with the dose. Up to 400 °C the film is etched as MoO2Cl2 in only some functionals (325 °C in RPBE), so that may be their error. Up to 400 °C the film is etched as MoCl4 in only some functionals (350 to 400 °C in RPBE), so that may be their error. Near or below the simulated amounts of O*, DFT's layers rebuild the face or react, so their saturation is unsure, and a real face may go on reacting.", "rev-vdW-DF2": 0.0, "r²SCAN+rVV10": 0.0, "optB88-vdW": 0.0, "RPBE": 0.0}, {"member": "NH3 and then H2", "note": "MoCl3 or MoCl4 or MoOCl2 leaves as fast as its vapour pressure in the model allows at 50 to 150 and 350 to 375 °C in optB88-vdW. That rate is an upper bound, and the pressure can be several powers of ten off, so any etching, onset or end of growth there is unsure. Growth counts as self-limited at 425 to 650 °C in rev-vdW-DF2; 400 to 575 °C in optB88-vdW, though it's unlimited at a lower temperature. Only thresholds tell the two apart, so it may still rise in step with the dose. Up to 400 °C the film is etched as MoO2Cl2 in only some functionals (325 to 350 °C in RPBE), so that may be their error. Up to 400 °C the film is etched as MoCl4 in only some functionals (375 to 400 °C in RPBE), so that may be their error. Near or below the simulated amounts of O*, DFT's layers rebuild the face or react, so their saturation is unsure, and a real face may go on reacting.", "rev-vdW-DF2": 0.0, "r²SCAN+rVV10": 0.0, "optB88-vdW": 0.0, "RPBE": 0.0}, {"member": "O2", "note": "MoCl3 or MoCl4 or MoOCl2 leaves as fast as its vapour pressure in the model allows at 50 to 150 and 350 to 375 °C in optB88-vdW. That rate is an upper bound, and the pressure can be several powers of ten off, so any etching, onset or end of growth there is unsure. Near or below the simulated amounts of O*, DFT's layers rebuild the face or react, so their saturation is unsure, and a real face may go on reacting.", "rev-vdW-DF2": 0.0, "r²SCAN+rVV10": 0.0, "optB88-vdW": 0.0, "RPBE": 0.0}, {"member": "O2 and then CH3OH", "note": "MoCl3 or MoCl4 or MoOCl2 leaves as fast as its vapour pressure in the model allows at 50 to 150 and 350 to 375 °C in optB88-vdW. That rate is an upper bound, and the pressure can be several powers of ten off, so any etching, onset or end of growth there is unsure. Near or below the simulated amounts of O*, DFT's layers rebuild the face or react, so their saturation is unsure, and a real face may go on reacting.", "rev-vdW-DF2": 0.0, "r²SCAN+rVV10": 0.0, "optB88-vdW": 0.0, "RPBE": 0.0}, {"member": "O2 and then H2", "note": "MoCl3 or MoCl4 or MoOCl2 leaves as fast as its vapour pressure in the model allows at 50 to 150 and 350 to 375 °C in optB88-vdW. That rate is an upper bound, and the pressure can be several powers of ten off, so any etching, onset or end of growth there is unsure. Near or below the simulated amounts of O*, DFT's layers rebuild the face or react, so their saturation is unsure, and a real face may go on reacting.", "rev-vdW-DF2": 0.0, "r²SCAN+rVV10": 0.0, "optB88-vdW": 0.0, "RPBE": 0.0}, {"member": "O2 and then NH3", "note": "MoCl3 or MoCl4 or MoOCl2 leaves as fast as its vapour pressure in the model allows at 50 to 150 and 350 to 375 °C in optB88-vdW. That rate is an upper bound, and the pressure can be several powers of ten off, so any etching, onset or end of growth there is unsure. Near or below the simulated amounts of O*, DFT's layers rebuild the face or react, so their saturation is unsure, and a real face may go on reacting.", "rev-vdW-DF2": 0.0, "r²SCAN+rVV10": 0.0, "optB88-vdW": 0.0, "RPBE": 0.0}, {"member": "Si2H6", "note": "With shared crowding, 125 K. MoCl3 or MoCl4 or MoOCl2 or SiO leaves as fast as its vapour pressure in the model allows at 300 and 550 to 650 °C in rev-vdW-DF2; 50 to 150, 350 to 375 and 550 to 650 °C in optB88-vdW; 425 to 475 °C in RPBE. That rate is an upper bound, and the pressure can be several powers of ten off, so any etching, onset or end of growth there is unsure.", "rev-vdW-DF2": 0.0, "r²SCAN+rVV10": 0.0, "optB88-vdW": 0.0, "RPBE": 0.0}, {"member": "SiH(CH3)3", "note": "MoCl3 or MoCl4 or MoOCl2 leaves as fast as its vapour pressure in the model allows at 50 to 150 and 350 to 375 °C in optB88-vdW. That rate is an upper bound, and the pressure can be several powers of ten off, so any etching, onset or end of growth there is unsure. At 350 °C in rev-vdW-DF2; 375 °C in optB88-vdW the cycles don't settle, but swing, and their mean is given. Such swings need the model's uniform layer, and may not be real. Near or below the simulated amounts of C*, DFT's layers rebuild the face or react, so their saturation is unsure, and a real face may go on reacting.", "rev-vdW-DF2": 0.0, "r²SCAN+rVV10": 0.0, "optB88-vdW": 0.0, "RPBE": 0.0}, {"member": "SiH4", "note": "MoCl3 or MoCl4 or MoOCl2 leaves as fast as its vapour pressure in the model allows at 300 °C in rev-vdW-DF2; 50 to 150 and 350 to 375 °C in optB88-vdW. That rate is an upper bound, and the pressure can be several powers of ten off, so any etching, onset or end of growth there is unsure. At 75 °C in r²SCAN+rVV10; 50 °C in optB88-vdW; 125 to 150 °C in RPBE the cycles don't settle, but swing, and their mean is given. Such swings need the model's uniform layer, and may not be real. Near or below the simulated amounts of O*, DFT's layers rebuild the face or react, so their saturation is unsure, and a real face may go on reacting.", "rev-vdW-DF2": 0.0, "r²SCAN+rVV10": 0.0, "optB88-vdW": 0.0, "RPBE": 0.0}, {"member": "Zn(C2H5)2", "note": "MoCl3 or MoCl4 or MoOCl2 or Zn leaves as fast as its vapour pressure in the model allows at 200 and 250 °C in r²SCAN+rVV10; 50 to 150 and 350 to 375 °C in optB88-vdW. That rate is an upper bound, and the pressure can be several powers of ten off, so any etching, onset or end of growth there is unsure. ", "rev-vdW-DF2": 0.0, "r²SCAN+rVV10": 0.0, "optB88-vdW": 0.0, "RPBE": 0.0}, {"member": "chd", "note": "MoCl3 or MoCl4 or MoOCl2 leaves as fast as its vapour pressure in the model allows at 50 to 150 and 350 to 375 °C in optB88-vdW. That rate is an upper bound, and the pressure can be several powers of ten off, so any etching, onset or end of growth there is unsure. Growth counts as self-limited at 550 to 650 °C in rev-vdW-DF2, though it's unlimited at a lower temperature. Only thresholds tell the two apart, so it may still rise in step with the dose. Up to 400 °C the film is etched as MoCl4 in only some functionals (350 to 400 °C in RPBE), so that may be their error. Up to 400 °C the film is etched as MoO2Cl2 in only some functionals (325 °C in RPBE), so that may be their error. Near or below the simulated amounts of O*, DFT's layers rebuild the face or react, so their saturation is unsure, and a real face may go on reacting.", "rev-vdW-DF2": 0.0, "r²SCAN+rVV10": 0.0, "optB88-vdW": 0.0, "RPBE": 0.0}], "agreement": {"margin": 25.0, "all methods but RPBE": {"on_each_member's_sign": {"agree": 0, "disagree": 0, "too_close_to_tell": 27}, "on_each_pair's_order": {"agree": 0, "disagree": 0, "too_close_to_tell": 351}}, "all methods": {"on_each_member's_sign": {"agree": 0, "disagree": 0, "too_close_to_tell": 27}, "on_each_pair's_order": {"agree": 0, "disagree": 0, "too_close_to_tell": 351}}, "r²SCAN+rVV10 against rev-vdW-DF2": {"on_each_member's_sign": {"agree": 0, "disagree": 0, "too_close_to_tell": 27}, "on_each_pair's_order": {"agree": 0, "disagree": 0, "too_close_to_tell": 351}, "mean_difference": -11.1, "mean_absolute_difference_as_percent_of_the_mean_size": null, "mean_absolute_difference_in_changes_between_members_as_percent_of_their_mean_size": null}, "optB88-vdW against rev-vdW-DF2": {"on_each_member's_sign": {"agree": 2, "disagree": 0, "too_close_to_tell": 25}, "on_each_pair's_order": {"agree": 51, "disagree": 0, "too_close_to_tell": 300}, "mean_difference": 3.7, "mean_absolute_difference_as_percent_of_the_mean_size": null, "mean_absolute_difference_in_changes_between_members_as_percent_of_their_mean_size": null}, "RPBE against rev-vdW-DF2": {"on_each_member's_sign": {"agree": 2, "disagree": 0, "too_close_to_tell": 25}, "on_each_pair's_order": {"agree": 50, "disagree": 0, "too_close_to_tell": 301}, "mean_difference": 6.48, "mean_absolute_difference_as_percent_of_the_mean_size": null, "mean_absolute_difference_in_changes_between_members_as_percent_of_their_mean_size": null}}}]}